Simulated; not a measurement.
{"material": "Im-3m W(110) on Pm-3m LaAlO₃(110)", "family": "metals on semiconductors and insulators", "design": {"substrate": "LaAlO3 Pm-3m", "film": "W", "fit": 1}, "method": "One abrupt interface between two stoichiometric slabs in vacuum, at 0 K, with the film strained to the substrate. Indices are on the axes of each space group's standard setting. Each crystal was relaxed beforehand in r²SCAN+rVV10 in VASP. The learned potential PET-MAD ranked its faces and endings, and with D3 chose the arrangement, and but for magnetic metals and some other magnets set the film's thinning and inner displacements and each slab's far face, which DFT holds as they are. r²SCAN+rVV10 in our DFT code (PAW, 480 eV, dipole correction) relaxed up to 6 Å on each side of the interface, and the same atoms of each slab alone, for up to three pairs of endings. The values are those of the pair with the highest work of separation less the cost of its two cuts, which is the potential's less what the bare slabs gain in DFT. Band edges are those of the unstrained bulk crystals in HSE06, plus any spin–orbit shift from r²SCAN in VASP, lined up by the atoms' potentials in each slab's middle, and followed to the interface along any field there.", "check_against_measurements": {"summary": "The barriers were compared with published measurements on 249 pairs, whatever face was measured and with a pair's two barriers related by its measured gap, and were 0.45 eV off for electrons and 0.53 for holes (root mean square), with the largest misses on wide gaps. Their differences between two substrates under one metal beat predicting none, though for electrons only narrowly without the gaps of over 5 eV, but those between two metals on one substrate didn't: they were 0.44 eV off against 0.38, though 70% of those measured at 0.2 eV or more had the right sign. The works were compared with those of 62 pairs, mostly from liquid drops on ceramics or glass and then raised by 28% (the median by which the solid metals' calculated surface energies exceed their liquids' measured surface tensions), and were 0.76 J/m² too high on average, most of all on nitrides, SiC and diamond, and their differences were worse than predicting none (1.04 against 0.54 J/m²). The dipole is unchecked. Where two metals' barriers were calculated to differ by 0.65 eV or more, the measured difference was typically a third of that, so a ranking of metals is the calculation's, and may not hold in real contacts. The 25 electron barriers that were calculated at 0.6 eV or less, with 1.5 eV or more for holes, were 0.5 eV too low on average. About a fifth of the library was added after this comparison: most of its magnets, ordered alloys and semimetals, every crystal of over 24 atoms, and those with Pr, Nd or a noble gas. Eleven electron barriers with those metals, seven of them Cr's, were then 0.77 eV off, or 0.43 without Cr on BN, which was 2.2 eV too low. Three more were stopped unfinished.", "properties": {"electron barrier": {"bar": "missed, with an error in a change of substrate of 0.63 eV, against a bar of 0.40 and 1.31 for predicting no change", "least_change_taken_as_resolved": "0.65 eV"}, "hole barrier": {"bar": "missed, with an error in a change of substrate of 0.80 eV, against a bar of 0.40 and 1.71 for predicting no change", "least_change_taken_as_resolved": "0.8 eV"}}, "failed": {"a barrier's change between two metals on one substrate": "an error of 0.44 eV, against a bar of 0.40 and 0.38 for predicting no change", "work of separation": "an error in a change of 1.04 J/m², against a bar of 0.45 and 0.54 for predicting no change"}}, "warnings": ["Nothing tests how far the two crystals would react in time, or whether this interface could be grown. Other faces, endings or oxygen contents can give very different values."], "caution": "Some of these results are doubtful; see the notes after them.", "substrate": {"formula": "LaAlO3", "space_group": "Pm-3m", "lattice_lengths_A": [3.775, 3.775, 3.775], "face": "(110)", "cells_in_the_ending": 1, "outer_planes_before_relaxing": "O, LaAlO at 1.3 Å, O₂ at 2.7 Å (the cut goes through a plane of O₂, and leaves it partly filled, with O)", "on_the_relaxed_bare_face": "each element's outermost atom lies at a depth of 0.0 Å for O, 0.9 Å for La and 1.1 Å for Al", "hse06_gap_eV": 4.87, "r2scan_rvv10_gap_without_spin_orbit_coupling_eV": 4.0, "spin_orbit_coupling_included": true, "bare_ionisation_energy_eV": 7.39, "bare_electron_affinity_eV": 2.52}, "film": {"formula": "W", "space_group": "Im-3m", "lattice_lengths_A": [3.159, 3.159, 3.159], "face": "(110)", "cells_in_the_ending": 1, "outer_planes_before_relaxing": "W, W at 2.2 Å", "note": "The lattice lengths are the unstrained crystal's, and the bare levels the strained film's.", "bare_work_function_eV": 5.11}, "fit": "6 cells of W(110) on 2 of LaAlO₃(110), with [1-1-1] along [1-10], in 40.3 Å² and 106 atoms; the film is strained by −2.4% and −2.4% in the plane and +2.0% along its normal", "values": {"electron_barrier_eV": 1.05, "hole_barrier_eV": 3.82, "work_of_separation_J_per_m2": 1.92, "shortest_distance_across_A": 2.17, "interface_dipole_eV": 1.53}, "standard_errors": {}, "definitions": {"electron_barrier_eV": "The substrate's conduction edge less the Fermi level.", "hole_barrier_eV": "The Fermi level less the substrate's valence edge.", "work_of_separation_J_per_m2": "The energy to part the interface into two relaxed slabs, with the film still strained.", "shortest_distance_across_A": "The shortest distance between an atom of the substrate and one of the film.", "interface_dipole_eV": "How far joining raises the film's levels against the substrate's, from where a common vacuum level puts them."}, "search": ["the learned potential PET-MAD, with D3's dispersion, relaxed 32 placings, and has a work of separation of 1.96 J/m² for this one", "LaAlO₃ ends, before relaxing and in one cell of its face, in O, LaAlO at 1.3 Å, O₂ at 2.7 Å (the cut goes through a plane of O₂, and leaves it partly filled, with O)"], "other_endings": [], "bonding": "shortest distance across 2.17 Å (W–O, the film's atom first); contacts within 1.17 times their covalent radii and 0.7 Å of both atoms' shortest: W–O 9.9 per nm² at 2.17–2.23 Å, W–Al 2.5 per nm² at 3.31 Å, W–La 5.0 per nm² at 3.32–3.65 Å", "structure": {"cell_A": [[0.0, 5.338, 0.0], [-7.55, 0.0, 0.0], [0.0, 0.0, 44.8]], "symbols": "O La Al O O O La Al O O O La Al O O O La Al O O O La Al O O O La Al O O O La Al O O O La Al O O O La Al O O O La Al O O O La Al O O O La Al O O O La Al O O O La Al O O W W W W W W W W W W W W W W W W W W W W W W W W W W W W W W W W W W W W", "substrate_atoms": 70, "positions_from_the_learned_potential_A": [[-1.89, 4.32, 6.79], [-3.77, 5.28, 7.75], [-1.89, 2.82, 7.86], [-3.77, 2.53, 7.69], [-1.89, 1.28, 9.0], [-1.89, 3.9, 9.31], [-3.78, 2.65, 10.5], [-1.89, 0.0, 10.47], [-3.77, 0.02, 10.47], [-1.89, 4.06, 11.88], [-1.89, 1.38, 11.77], [-3.77, 0.0, 13.15], [-1.89, 2.67, 13.15], [-3.77, 2.67, 13.15], [-1.89, 1.33, 14.48], [-1.89, 4.0, 14.48], [-3.77, 2.67, 15.82], [-1.89, 0.0, 15.82], [-3.77, 0.0, 15.82], [-1.89, 4.0, 17.15], [-1.89, 1.33, 17.15], [-3.77, 0.0, 18.49], [-1.89, 2.67, 18.49], [-3.77, 2.67, 18.49], [-1.9, 1.37, 19.87], [-1.89, 4.02, 19.81], [-3.78, 2.67, 21.14], [-1.88, 5.33, 21.15], [-3.77, 5.33, 21.17], [-1.84, 3.94, 22.43], [-1.88, 1.25, 22.62], [-3.78, 5.29, 23.75], [-1.89, 2.68, 23.83], [-3.78, 2.67, 23.7], [-1.91, 4.16, 25.01], [-5.66, 4.32, 6.79], [-7.55, 5.28, 7.75], [-5.66, 2.82, 7.86], [-7.55, 2.53, 7.69], [-5.66, 1.28, 9.0], [-5.66, 3.9, 9.31], [-0.0, 2.65, 10.5], [-5.66, 0.0, 10.47], [-7.55, 0.02, 10.47], [-5.66, 4.06, 11.88], [-5.66, 1.38, 11.77], [0.0, 0.0, 13.15], [-5.66, 2.67, 13.15], [0.0, 2.67, 13.15], [-5.66, 1.33, 14.48], [-5.66, 4.0, 14.48], [0.0, 2.67, 15.82], [-5.66, 0.0, 15.82], [0.0, 0.0, 15.82], [-5.66, 4.0, 17.15], [-5.66, 1.33, 17.15], [0.0, 0.0, 18.49], [-5.66, 2.67, 18.49], [0.0, 2.67, 18.49], [-5.65, 1.37, 19.88], [-5.66, 4.02, 19.81], [-7.55, 2.67, 21.14], [-5.67, 5.33, 21.15], [-7.55, 0.04, 21.14], [-5.71, 3.95, 22.43], [-5.66, 1.24, 22.64], [-0.01, 5.31, 23.74], [-5.65, 2.69, 23.84], [-7.54, 2.59, 23.84], [-5.67, 4.13, 25.05], [-3.09, 4.71, 38.01], [-1.83, 0.26, 35.81], [-3.1, 4.71, 33.55], [-1.84, 0.26, 31.27], [-3.08, 4.71, 28.99], [-1.86, 0.27, 26.63], [-5.61, 0.26, 38.01], [-4.35, 1.15, 35.81], [-5.61, 0.26, 33.55], [-4.35, 1.15, 31.28], [-5.61, 0.26, 29.01], [-4.33, 1.17, 26.84], [-0.57, 1.15, 38.01], [-6.87, 2.04, 35.81], [-0.58, 1.15, 33.55], [-6.87, 2.04, 31.27], [-0.58, 1.16, 28.98], [-6.89, 1.96, 26.73], [-3.09, 2.04, 38.01], [-1.83, 2.93, 35.81], [-3.1, 2.04, 33.55], [-1.84, 2.93, 31.27], [-3.08, 2.04, 29.0], [-1.84, 2.92, 26.74], [-5.61, 2.93, 38.01], [-4.35, 3.82, 35.81], [-5.61, 2.93, 33.55], [-4.35, 3.82, 31.27], [-5.61, 2.93, 29.0], [-4.42, 3.79, 26.77], [-0.57, 3.82, 38.01], [-6.87, 4.71, 35.81], [-0.58, 3.82, 33.55], [-6.87, 4.71, 31.27], [-0.59, 3.83, 28.98], [-6.83, 4.75, 26.81]], "relaxed_positions_A": [[-1.89, 4.32, 6.79], [-3.77, 5.28, 7.75], [-1.89, 2.82, 7.86], [-3.77, 2.53, 7.69], [-1.89, 1.28, 9.0], [-1.89, 3.9, 9.31], [-3.78, 2.65, 10.5], [-1.89, 0.0, 10.47], [-3.77, 0.02, 10.47], [-1.89, 4.06, 11.88], [-1.89, 1.38, 11.77], [-3.77, 0.0, 13.15], [-1.89, 2.67, 13.15], [-3.77, 2.67, 13.15], [-1.89, 1.33, 14.48], [-1.89, 4.0, 14.48], [-3.77, 2.67, 15.82], [-1.89, 0.0, 15.82], [-3.77, 0.0, 15.82], [-1.89, 4.0, 17.15], [-1.89, 1.33, 17.15], [-3.77, 0.0, 18.49], [-1.89, 2.67, 18.49], [-3.77, 2.67, 18.49], [-1.9, 1.37, 19.87], [-1.88, 4.04, 19.79], [-3.78, 2.67, 21.16], [-1.89, 5.33, 21.15], [-3.77, 5.33, 21.16], [-1.84, 3.94, 22.41], [-1.89, 1.25, 22.61], [-3.79, 5.33, 23.83], [-1.89, 2.71, 23.79], [-3.78, 2.69, 23.7], [-1.91, 4.15, 25.02], [-5.66, 4.32, 6.79], [-7.55, 5.28, 7.75], [-5.66, 2.82, 7.86], [-7.55, 2.53, 7.69], [-5.66, 1.28, 9.0], [-5.66, 3.9, 9.31], [-0.0, 2.65, 10.5], [-5.66, 0.0, 10.47], [-7.55, 0.02, 10.47], [-5.66, 4.06, 11.88], [-5.66, 1.38, 11.77], [0.0, 0.0, 13.15], [-5.66, 2.67, 13.15], [0.0, 2.67, 13.15], [-5.66, 1.33, 14.48], [-5.66, 4.0, 14.48], [0.0, 2.67, 15.82], [-5.66, 0.0, 15.82], [0.0, 0.0, 15.82], [-5.66, 4.0, 17.15], [-5.66, 1.33, 17.15], [0.0, 0.0, 18.49], [-5.66, 2.67, 18.49], [0.0, 2.67, 18.49], [-5.65, 1.37, 19.87], [-5.67, 4.04, 19.79], [-7.54, 2.66, 21.15], [-5.66, 5.33, 21.16], [-7.55, 0.05, 21.12], [-5.71, 3.95, 22.42], [-5.66, 1.25, 22.62], [-0.01, 5.32, 23.8], [-5.66, 2.72, 23.82], [-7.54, 2.6, 23.8], [-5.66, 4.13, 25.06], [-3.1, 4.67, 38.09], [-1.84, 0.22, 35.89], [-3.11, 4.67, 33.62], [-1.85, 0.22, 31.34], [-3.09, 4.65, 29.05], [-1.88, 0.22, 26.71], [-5.62, 0.22, 38.09], [-4.36, 1.11, 35.89], [-5.62, 0.22, 33.62], [-4.36, 1.11, 31.35], [-5.63, 0.21, 29.08], [-4.37, 1.11, 26.91], [-0.58, 1.11, 38.09], [-6.88, 2.0, 35.89], [-0.59, 1.11, 33.62], [-6.89, 1.99, 31.35], [-0.6, 1.11, 29.04], [-6.88, 1.96, 26.8], [-3.1, 2.0, 38.09], [-1.84, 2.89, 35.89], [-3.11, 2.0, 33.62], [-1.85, 2.89, 31.34], [-3.1, 1.99, 29.06], [-1.85, 2.85, 26.75], [-5.62, 2.89, 38.09], [-4.36, 3.78, 35.89], [-5.62, 2.89, 33.62], [-4.36, 3.78, 31.34], [-5.63, 2.89, 29.07], [-4.43, 3.74, 26.83], [-0.58, 3.78, 38.09], [-6.88, 4.67, 35.89], [-0.59, 3.78, 33.62], [-6.88, 4.66, 31.35], [-0.61, 3.78, 29.04], [-6.83, 4.7, 26.88]], "largest_force_eV_per_A": 0.046}, "notes_on_the_results": {"known_limit": "Against measurements of liquid metals on crystals with a gap, this method's works of separation did worse than predicting no change. They are those of ideal, clean faces, and can be many times the measured ones, above all on diamond, SiC and nitrides. ", "warnings": ["LaAlO₃'s bare levels, and so the dipole, are those of its partly filled plane, and may be far from a real surface's. So may the line-up, where the crystals hardly bond."]}, "run_times": ["structure search with the learned potential PET-MAD and D3 (106 atoms): 186 s on 16 vCPUs (AMD EPYC).", "r²SCAN+rVV10 potentials and edges of a bulk crystal in our DFT code (5 atoms): 4 s on 16 vCPUs (AMD EPYC).", "HSE06 band edges of a bulk crystal in our DFT code (5 atoms): 5 s on 16 vCPUs (AMD EPYC).", "r²SCAN+rVV10 relaxation of a slab in our DFT code, 3 runs (36 to 106 atoms): 52 to 222 s each on 16 vCPUs (AMD EPYC).", "r²SCAN+rVV10 single point of a slab in our DFT code, 3 runs (36 to 106 atoms): 19 to 190 s each on 16 vCPUs (AMD EPYC, Intel Xeon)."]}